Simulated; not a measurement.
{"material": "Fm-3m ScSe(100) on F-43m AlP(100)", "family": "metals on semiconductors and insulators", "design": {"substrate": "AlP", "film": "ScSe", "fit": 1}, "method": "One abrupt interface between two stoichiometric slabs in vacuum, at 0 K, with the film strained to the substrate. Indices are on the axes of each space group's standard setting. Each crystal was relaxed beforehand in r²SCAN+rVV10 in VASP. The learned potential PET-MAD ranked its faces and endings, and with D3 chose the arrangement, and but for magnetic metals and some other magnets set the film's thinning and inner displacements and each slab's far face, which DFT holds as they are. r²SCAN+rVV10 in our DFT code (PAW, 480 eV, dipole correction) relaxed up to 6 Å on each side of the interface, and the same atoms of each slab alone, for up to three pairs of endings. The values are those of the pair with the highest work of separation less the cost of its two cuts, which is the potential's less what the bare slabs gain in DFT. Band edges are those of the unstrained bulk crystals in HSE06, plus any spin–orbit shift from r²SCAN in VASP, lined up by the atoms' potentials in each slab's middle, and followed to the interface along any field there.", "check_against_measurements": {"summary": "The barriers were compared with published measurements on 249 pairs, whatever face was measured and with a pair's two barriers related by its measured gap, and were 0.45 eV off for electrons and 0.53 for holes (root mean square), with the largest misses on wide gaps. Their differences between two substrates under one metal beat predicting none, though for electrons only narrowly without the gaps of over 5 eV, but those between two metals on one substrate didn't: they were 0.44 eV off against 0.38, though 70% of those measured at 0.2 eV or more had the right sign. The works were compared with those of 62 pairs, mostly from liquid drops on ceramics or glass and then raised by 28% (the median by which the solid metals' calculated surface energies exceed their liquids' measured surface tensions), and were 0.76 J/m² too high on average, most of all on nitrides, SiC and diamond, and their differences were worse than predicting none (1.04 against 0.54 J/m²). The dipole is unchecked. Where two metals' barriers were calculated to differ by 0.65 eV or more, the measured difference was typically a third of that, so a ranking of metals is the calculation's, and may not hold in real contacts. The 25 electron barriers that were calculated at 0.6 eV or less, with 1.5 eV or more for holes, were 0.5 eV too low on average. About a fifth of the library was added after this comparison: most of its magnets, ordered alloys and semimetals, every crystal of over 24 atoms, and those with Pr, Nd or a noble gas. Eleven electron barriers with those metals, seven of them Cr's, were then 0.77 eV off, or 0.43 without Cr on BN, which was 2.2 eV too low. Three more were stopped unfinished.", "properties": {"electron barrier": {"bar": "missed, with an error in a change of substrate of 0.63 eV, against a bar of 0.40 and 1.31 for predicting no change", "least_change_taken_as_resolved": "0.65 eV"}, "hole barrier": {"bar": "missed, with an error in a change of substrate of 0.80 eV, against a bar of 0.40 and 1.71 for predicting no change", "least_change_taken_as_resolved": "0.8 eV"}}, "failed": {"a barrier's change between two metals on one substrate": "an error of 0.44 eV, against a bar of 0.40 and 0.38 for predicting no change", "work of separation": "an error in a change of 1.04 J/m², against a bar of 0.45 and 0.54 for predicting no change"}}, "known_limit": "Against measurements of liquid metals on crystals with a gap, this method's works of separation did worse than predicting no change. They are those of ideal, clean faces, and can be many times the measured ones, above all on diamond, SiC and nitrides. Our DFT code often warns that a k-mesh, which is shifted off Γ, lacks the crystal's symmetry. For 107 bulk crystals with that warning, the HSE06 gaps were within 0.1 eV of VASP's. Its effect on the slabs is untested.", "warnings": ["Nothing tests how far the two crystals would react in time, or whether this interface could be grown. Other faces, endings or oxygen contents can give very different values."], "caution": "Some of these results are doubtful; see the notes after them.", "substrate": {"formula": "AlP", "space_group": "F-43m", "lattice_lengths_A": [5.464, 5.464, 5.464], "face": "(100)", "cells_in_the_ending": 2, "outer_planes_before_relaxing": "Al, P₂ at 1.4 Å, Al₂ at 2.7 Å", "on_the_relaxed_bare_face": "each element's outermost atom lies at a depth of 0.0 Å for Al and 0.0 Å for P", "hse06_gap_eV": 2.27, "r2scan_rvv10_gap_without_spin_orbit_coupling_eV": 1.86, "spin_orbit_coupling_included": false, "bare_ionisation_energy_eV": 6.11, "bare_electron_affinity_eV": 3.84}, "film": {"formula": "ScSe", "space_group": "Fm-3m", "lattice_lengths_A": [5.454, 5.454, 5.454], "face": "(100)", "cells_in_the_ending": 1, "outer_planes_before_relaxing": "ScSe, ScSe at 2.7 Å", "on_the_relaxed_bare_face": "each element's outermost atom lies at a depth of 0.0 Å for Se and 0.4 Å for Sc", "note": "The lattice lengths are the unstrained crystal's, and the bare levels the strained film's.", "bare_work_function_eV": 3.04}, "fit": "2 cells of ScSe(100) on 2 of AlP(100), with [010] along [001], in 29.9 Å² and 48 atoms; the film is strained by +0.2% and +0.2% in the plane and +0.2% along its normal", "values": {"electron_barrier_eV": 0.44, "hole_barrier_eV": 1.83, "work_of_separation_J_per_m2": 1.41, "shortest_distance_across_A": 2.66, "interface_dipole_eV": -1.24}, "standard_errors": {}, "definitions": {"electron_barrier_eV": "The substrate's conduction edge less the Fermi level.", "hole_barrier_eV": "The Fermi level less the substrate's valence edge.", "work_of_separation_J_per_m2": "The energy to part the interface into two relaxed slabs, with the film still strained.", "shortest_distance_across_A": "The shortest distance between an atom of the substrate and one of the film.", "interface_dipole_eV": "How far joining raises the film's levels against the substrate's, from where a common vacuum level puts them."}, "search": ["the learned potential PET-MAD, with D3's dispersion, relaxed 32 placings of 2 pairs of endings, and has a work of separation of 1.35 J/m² for this one", "AlP(100) is made neutral by a partly filled outer plane, and ends, before relaxing and in 2 cells of its face, in Al, P₂ at 1.4 Å, Al₂ at 2.7 Å", "ScSe ends, before relaxing and in one cell of its face, in ScSe, ScSe at 2.7 Å"], "other_endings": ["in the same DFT with AlP ending in P, Al₂ at 1.4 Å, P₂ at 2.7 Å, which ranks 0.38 J/m² behind: electron barrier 1.06 eV, hole barrier 1.20 eV, dipole −3.14 eV and work of separation 1.33 J/m², with a bare ionisation energy of 7.38 eV for AlP and Sc–P nearest across (its joined cell's furthest atom, of Sc, moved 1.28 Å; less sure, for a field in a slab, states deep in a bare slab's gap and a rearranged joined cell)"], "bonding": "shortest distance across 2.66 Å (Se–Al, the film's atom first); contacts within 1.17 times their covalent radii and 0.7 Å of both atoms' shortest: Se–Al 6.7 per nm² at 2.66 Å, Sc–P 6.7 per nm² at 2.75 Å, Sc–Al 6.7 per nm² at 2.99 Å", "structure": {"cell_A": [[3.863, 3.863, 0.0], [-3.863, 3.863, 0.0], [0.0, 0.0, 43.2]], "symbols": "Al P P Al Al P P Al Al P P Al Al P P Al Al P P Al Al P P Al Al P P Al Sc Se Sc Se Sc Se Sc Se Sc Se Sc Se Sc Se Sc Se Sc Se Sc Se", "substrate_atoms": 28, "positions_from_the_learned_potential_A": [[-1.93, 5.8, 6.58], [-1.93, 3.62, 6.55], [1.93, 4.12, 6.56], [-3.86, 3.86, 7.96], [-0.0, 3.86, 7.97], [-0.02, 5.79, 9.35], [0.02, 1.93, 9.36], [-1.93, 5.8, 10.73], [1.93, 5.79, 10.71], [-1.93, 3.86, 12.08], [1.93, 3.86, 12.08], [-3.86, 3.86, 13.45], [0.0, 3.86, 13.45], [0.0, 5.8, 14.81], [0.0, 1.93, 14.81], [1.93, 1.93, 16.18], [-1.93, 1.93, 16.18], [-1.93, 3.86, 17.55], [1.93, 3.86, 17.55], [0.0, 0.0, 18.9], [0.0, 3.86, 18.88], [-0.0, 5.78, 20.27], [-0.0, 1.95, 20.27], [1.93, 1.93, 21.63], [-1.93, 1.93, 21.62], [-2.18, 3.86, 23.01], [2.17, 3.87, 23.02], [-0.0, 3.85, 23.56], [-1.93, 3.87, 36.29], [0.0, 1.93, 36.65], [0.01, 1.93, 33.86], [-1.93, 3.87, 33.73], [-1.93, 3.88, 31.08], [0.01, 1.94, 31.08], [0.01, 1.96, 28.34], [-1.95, 3.87, 28.4], [-2.1, 3.86, 25.74], [-0.0, 2.04, 25.59], [1.94, 3.87, 36.29], [0.0, 5.8, 36.65], [0.01, 5.8, 33.86], [1.93, 3.87, 33.73], [1.94, 3.88, 31.08], [0.01, 5.81, 31.08], [0.0, 5.77, 28.34], [1.96, 3.87, 28.4], [2.1, 3.86, 25.75], [-0.0, 5.68, 25.59]], "relaxed_positions_A": [[-1.93, 5.8, 6.58], [-1.93, 3.62, 6.55], [1.93, 4.12, 6.56], [-3.86, 3.86, 7.96], [-0.0, 3.86, 7.97], [-0.02, 5.79, 9.35], [0.02, 1.93, 9.36], [-1.93, 5.8, 10.73], [1.93, 5.79, 10.71], [-1.93, 3.86, 12.08], [1.93, 3.86, 12.08], [-3.86, 3.86, 13.45], [0.0, 3.86, 13.45], [0.0, 5.8, 14.81], [0.0, 1.93, 14.81], [1.93, 1.93, 16.18], [-1.93, 1.93, 16.18], [-1.93, 3.86, 17.55], [1.93, 3.86, 17.55], [0.0, -0.0, 18.92], [-0.0, 3.86, 18.9], [0.0, 5.78, 20.28], [0.0, 1.94, 20.28], [1.93, 1.93, 21.66], [-1.93, 1.93, 21.66], [-2.16, 3.86, 23.03], [2.16, 3.86, 23.03], [0.0, 3.86, 23.66], [-1.93, 3.86, 36.35], [-0.0, 1.92, 36.71], [0.0, 1.92, 33.93], [-1.93, 3.86, 33.79], [-1.93, 3.86, 31.14], [0.0, 1.93, 31.14], [0.0, 1.95, 28.33], [-1.94, 3.86, 28.46], [-2.1, 3.86, 25.78], [0.0, 2.04, 25.59], [1.93, 3.86, 36.35], [-0.0, 5.79, 36.71], [0.0, 5.79, 33.93], [1.93, 3.86, 33.79], [1.93, 3.86, 31.14], [0.0, 5.8, 31.14], [0.0, 5.78, 28.33], [1.95, 3.86, 28.46], [2.1, 3.86, 25.78], [0.0, 5.69, 25.59]], "largest_force_eV_per_A": 0.008}, "notes_on_the_results": {"warnings": ["AlP's bare levels, and so the dipole, are those of its partly filled plane, and may be far from a real surface's. So may the line-up, where the crystals hardly bond.", "Alone, the slab of AlP has rearranged, moving an atom of Al by 1.3 Å, much as in the joined cell. Its bare levels are that slab's, and the work is measured against it."]}, "run_times": ["structure search with the learned potential PET-MAD and D3 (48 atoms): 130 s on 16 vCPUs (Intel Xeon).", "r²SCAN+rVV10 potentials and edges of a bulk crystal in our DFT code (2 atoms): 12 s on 16 vCPUs (AMD EPYC).", "HSE06 band edges of a bulk crystal in our DFT code (2 atoms): 4 s on 16 vCPUs (AMD EPYC).", "r²SCAN+rVV10 relaxation of a slab in our DFT code, 5 runs (20 to 48 atoms): 32 to 120 s each on 16 vCPUs (AMD EPYC).", "r²SCAN+rVV10 single point of a slab in our DFT code, 5 runs (20 to 48 atoms): 12 to 51 s each on 16 vCPUs (AMD EPYC, Intel Xeon)."]}